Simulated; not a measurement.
{"series": "Diffusion of Zr in place of Si, with one Si vacancy, along grain boundaries of NiSi2 (fluorite)", "what_changes": "the boundary", "about": "These values are gathered from the members' own records, and the series may have further members that aren't given here. A pair of members is compared in the methods that have both. The methods disagree on it if two put it in opposite orders, each by more than any stated margin, and it's otherwise too close to tell if one is within that margin. Signs are counted likewise. A percentage is null where the mean size is within the margin. Agreement between methods doesn't show that they're right.", "quantities": [{"quantity": "migration barrier in the easiest direction, in eV", "methods_and_checks": ["r²SCAN forms and saddles in the DFT code, from a learned potential's search, with the other methods as single points on those structures, scaled to their own lattices. They're at 0 K, with one defect in a small periodic cell. Each migration barrier counts from the lowest state in its own cell, so a boundary that binds the mover can have a higher one than the crystal and still carry more. A migration barrier leaves out the cost of forming the defect. Antisites weren't sought beside a guest, while one of the host's own defects stands for any small group that was found with that atom less or more. Too few measurements could be compared to pass or fail our migration barriers in conducting compounds. The mean error of r²SCAN was 1.56 eV for 3 loosely measured activation energies of guests in films of TiN (205% of their size, with all of ours too high). Such measurements disagree widely, and a film may have open gaps between its grains. "], "members": [{"member": "Σ11 (113)[1-10] symmetric tilt boundary", "r²SCAN": 3.04, "PBEsol": 2.8, "RPBE": 2.57}, {"member": "Σ5 (310)[001] symmetric tilt boundary", "note": "At the boundary a lone Si vacancy's lowest form has antisites in r²SCAN. Those weren't sought systematically beside the guest, so the pair may be only metastable, and its values don't compare with that vacancy's.", "r²SCAN": 1.66, "PBEsol": 1.61, "RPBE": 1.41}, {"member": "Σ5 (210)[001] symmetric tilt boundary", "note": "For Zr in place of Si, with one Si vacancy, at the boundary: its route along [001] passes a form with an atom on another element's site, and such routes weren't sought systematically.", "r²SCAN": 2.47, "PBEsol": 2.1, "RPBE": 1.91}], "agreement": {"margin": 0.05, "all methods": {"on_each_member's_sign": {"agree": 3, "disagree": 0}, "on_each_pair's_order": {"agree": 3, "disagree": 0}}, "PBEsol against r²SCAN": {"on_each_member's_sign": {"agree": 3, "disagree": 0}, "on_each_pair's_order": {"agree": 3, "disagree": 0}, "mean_difference": -0.22, "mean_absolute_difference_as_percent_of_the_mean_size": 9.2, "mean_absolute_difference_in_changes_between_members_as_percent_of_their_mean_size": 23.2}, "RPBE against r²SCAN": {"on_each_member's_sign": {"agree": 3, "disagree": 0}, "on_each_pair's_order": {"agree": 3, "disagree": 0}, "mean_difference": -0.427, "mean_absolute_difference_as_percent_of_the_mean_size": 17.9, "mean_absolute_difference_in_changes_between_members_as_percent_of_their_mean_size": 22.5}}}, {"quantity": "segregation energy of the lowest state, in eV (negative where it's bound)"}, {"quantity": "migration barrier in the easiest direction less the perfect crystal's, in eV", "methods_and_checks": ["r²SCAN forms and saddles in the DFT code, from a learned potential's search, with the other methods as single points on those structures, scaled to their own lattices. They're at 0 K, with one defect in a small periodic cell. Each migration barrier counts from the lowest state in its own cell, so a boundary that binds the mover can have a higher one than the crystal and still carry more. A migration barrier leaves out the cost of forming the defect. Antisites weren't sought beside a guest, while one of the host's own defects stands for any small group that was found with that atom less or more. Too few measurements could be compared to pass or fail our migration barriers in conducting compounds. The mean error of r²SCAN was 1.56 eV for 3 loosely measured activation energies of guests in films of TiN (205% of their size, with all of ours too high). Such measurements disagree widely, and a film may have open gaps between its grains. "], "members": [{"member": "Σ11 (113)[1-10] symmetric tilt boundary", "r²SCAN": 1.58, "PBEsol": 1.53, "RPBE": 1.37}, {"member": "Σ5 (310)[001] symmetric tilt boundary", "note": "At the boundary a lone Si vacancy's lowest form has antisites in r²SCAN. Those weren't sought systematically beside the guest, so the pair may be only metastable, and its values don't compare with that vacancy's.", "r²SCAN": 0.2, "PBEsol": 0.34, "RPBE": 0.22}, {"member": "Σ5 (210)[001] symmetric tilt boundary", "note": "For Zr in place of Si, with one Si vacancy, at the boundary: its route along [001] passes a form with an atom on another element's site, and such routes weren't sought systematically.", "r²SCAN": 1.0, "PBEsol": 0.83, "RPBE": 0.72}], "agreement": {"margin": 0.05, "all methods": {"on_each_member's_sign": {"agree": 3, "disagree": 0}, "on_each_pair's_order": {"agree": 3, "disagree": 0}}, "PBEsol against r²SCAN": {"on_each_member's_sign": {"agree": 3, "disagree": 0}, "on_each_pair's_order": {"agree": 3, "disagree": 0}, "mean_difference": -0.0267, "mean_absolute_difference_as_percent_of_the_mean_size": 12.9, "mean_absolute_difference_in_changes_between_members_as_percent_of_their_mean_size": 22.5}, "RPBE against r²SCAN": {"on_each_member's_sign": {"agree": 3, "disagree": 0}, "on_each_pair's_order": {"agree": 3, "disagree": 0}, "mean_difference": -0.157, "mean_absolute_difference_as_percent_of_the_mean_size": 18.3, "mean_absolute_difference_in_changes_between_members_as_percent_of_their_mean_size": 21.7}}}, {"quantity": "activation energy of that mover's dilute flux in the easiest direction less the perfect crystal's, in eV (with the segregation energy counted)", "methods_and_checks": ["r²SCAN forms and saddles in the DFT code, from a learned potential's search, with the other methods as single points on those structures, scaled to their own lattices. They're at 0 K, with one defect in a small periodic cell. Each migration barrier counts from the lowest state in its own cell, so a boundary that binds the mover can have a higher one than the crystal and still carry more. A migration barrier leaves out the cost of forming the defect. Antisites weren't sought beside a guest, while one of the host's own defects stands for any small group that was found with that atom less or more. Too few measurements could be compared to pass or fail our migration barriers in conducting compounds. The mean error of r²SCAN was 1.56 eV for 3 loosely measured activation energies of guests in films of TiN (205% of their size, with all of ours too high). Such measurements disagree widely, and a film may have open gaps between its grains. "], "members": [{"member": "Σ11 (113)[1-10] symmetric tilt boundary", "r²SCAN": -1.2, "PBEsol": -1.17, "RPBE": -1.22}, {"member": "Σ5 (310)[001] symmetric tilt boundary", "note": "At the boundary a lone Si vacancy's lowest form has antisites in r²SCAN. Those weren't sought systematically beside the guest, so the pair may be only metastable, and its values don't compare with that vacancy's.", "r²SCAN": -1.1, "PBEsol": -1.06, "RPBE": -1.01}, {"member": "Σ5 (210)[001] symmetric tilt boundary", "note": "For Zr in place of Si, with one Si vacancy, at the boundary: its route along [001] passes a form with an atom on another element's site, and such routes weren't sought systematically.", "r²SCAN": -1.06, "PBEsol": -1.17, "RPBE": -1.17}], "agreement": {"margin": 0.05, "all methods": {"on_each_member's_sign": {"agree": 3, "disagree": 0}, "on_each_pair's_order": {"agree": 1, "disagree": 0, "too_close_to_tell": 2}}, "PBEsol against r²SCAN": {"on_each_member's_sign": {"agree": 3, "disagree": 0}, "on_each_pair's_order": {"agree": 1, "disagree": 0, "too_close_to_tell": 2}, "mean_difference": -0.0133, "mean_absolute_difference_as_percent_of_the_mean_size": 5.4, "mean_absolute_difference_in_changes_between_members_as_percent_of_their_mean_size": 107.1}, "RPBE against r²SCAN": {"on_each_member's_sign": {"agree": 3, "disagree": 0}, "on_each_pair's_order": {"agree": 1, "disagree": 0, "too_close_to_tell": 2}, "mean_difference": -0.0133, "mean_absolute_difference_as_percent_of_the_mean_size": 6.5, "mean_absolute_difference_in_changes_between_members_as_percent_of_their_mean_size": 142.9}}}]}